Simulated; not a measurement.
{"formula": "Nb9Te8", "space_group": "P1", "property": "plasma frequency and Fermi velocity", "method": {"name": "r²SCAN", "program": "The DFT code and BoltzTraP2 26.3.1", "known_error": "In our tests on 28 metals, its plasma frequencies missed the measured ones by 13% in the median and were mostly too high, most of all in the magnets Fe and FeSn, at 1.7 and 2.6 times the measured."}, "notes": ["BoltzTraP2 interpolated the bands from 703 irreducible k-points. The sums over the Fermi surface are at 300 K, without spin–orbit coupling. The plasma frequency is Drude's, unscreened. All electrons are taken to have one mean free path λ, which isn't calculated. Correlations that make electrons heavier are left out."], "structure": {"cell": {"a": 7.596, "b": 7.587, "c": 7.734, "alpha": 105.19, "beta": 105.59, "gamma": 91.16}, "sites": [["Nb", "1a", 0, 0, 0], ["Nb", "1a", 0.0127, 0.9935, 0.5685], ["Nb", "1a", 0.0663, 0.6753, 0.7466], ["Nb", "1a", 0.0684, 0.7036, 0.1887], ["Nb", "1a", 0.2411, 0.0706, 0.3614], ["Nb", "1a", 0.7213, 0.9115, 0.6713], ["Nb", "1a", 0.7652, 0.9228, 0.2186], ["Nb", "1a", 0.9319, 0.3158, 0.8193], ["Nb", "1a", 0.9427, 0.283, 0.3663], ["Te", "1a", 0.2068, 0.3535, 0.1673], ["Te", "1a", 0.2429, 0.3447, 0.6979], ["Te", "1a", 0.3228, 0.7883, 0.5585], ["Te", "1a", 0.3501, 0.8249, 0.066], ["Te", "1a", 0.6406, 0.1941, 0.489], ["Te", "1a", 0.6705, 0.1835, 0.9912], ["Te", "1a", 0.7552, 0.6401, 0.8729], ["Te", "1a", 0.7941, 0.6296, 0.387]], "relaxed_in": "r²SCAN", "starting_structure": "a guess, made by putting other elements into another crystal's structure, and relaxing or resizing it with learned potentials"}, "values": {"plasma_frequency_eV": 1.16, "rms_fermi_velocity_1e5_m_per_s": 1.56, "resistivity_times_mean_free_path_1e-16_ohm_m2": 61.7, "lowest_plasma_frequency_eV": 0.63, "highest_plasma_frequency_eV": 1.53, "resistivity_times_mean_free_path_along_best_axis_1e-16_ohm_m2": 36.6, "resistivity_times_mean_free_path_along_worst_axis_1e-16_ohm_m2": 174}, "ground_state": {"method": "r²SCAN", "program": "dft", "energy_above_hull_meV_per_atom": 0, "magnetic_order": "none"}, "notes_on_the_results": {"notes": ["The plasma frequency is 1.53 eV at 12° from the normal to the ac plane, 1.13 at 4° from c and 0.63 at 7° from the normal to the bc plane, with a root mean square of 1.16. On their own k-mesh, these sums have 0.51 states per eV and atom at the Fermi level.", "The resistivity times λ is 36.6 × 10⁻¹⁶ Ω m² at 11° from the normal to the ac plane, 64.4 at 5° from c and 174 at 8° from the normal to the bc plane, with a harmonic mean of 61.7."]}, "run_times": {"this_property": ["r²SCAN single point with band energies, 5 runs (17 atoms, 120 k-points): from 50 s (bands at 91 k-points) to 3.2 min (bands at 703 k-points) on 16 vCPUs (AMD EPYC), summing to 9.1 min.", "BoltzTraP2, band interpolation and Boltzmann transport, 3 runs (17 atoms, 6 bands): from 3 s (91 irreducible k-points) to 3 s (703 irreducible k-points) on 4 vCPUs (AMD EPYC), summing to 9 s.", "Together these used 2.4 vCPU-hours."]}}